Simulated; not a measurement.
{"formula": "Ca3Sn", "space_group": "P6_3/m", "property": "Bader charges", "method": {"name": "r²SCAN, with Bader's analysis of the density", "program": "our DFT code", "known_error": "In our tests on over 100 crystals, our DFT code's and VASP's mean charges of an element differed by 0.01 e in the median, and by about 0.3 e at most, in perchlorates, where our DFT code's match a calculation with all the electrons."}, "notes": ["A Bader charge is not an oxidation state: in a salt it's usually smaller, and in an alloy it also counts how the atoms share the space.", "Our own script averages the atoms' charges, and gives any maximum of the density on a bond between two like atoms of a non-metal or metalloid to those atoms.", "Electrons between the atoms, as in an electride, count as an atom's unless the density has a maximum there.", "The values leave out spin–orbit coupling."], "structure": {"cell": {"a": 7.258, "c": 5.551}, "sites": [["Ca", "6h", 0.3472, 0.1317, 0.25], ["Sn", "2c", "1/3", "2/3", 0.25]], "relaxed_in": "r²SCAN", "starting_structure": "a guess, made by putting other elements into another crystal's structure, and relaxing or resizing it with learned potentials"}, "values": {"mean_charges_e": {"Ca": 1.15, "Sn": -2.73}, "mean_basin_volumes_Å3": {"Ca": 18.6, "Sn": 60.5}, "electrons_outside_the_atoms_per_formula_unit": 0.71}, "ground_state": {"method": "r²SCAN", "program": "our DFT code", "energy_above_hull_meV_per_atom": 48, "magnetic_order": "none"}, "notes_on_the_results": {"notes": ["The density has maxima away from the nuclei, whose 0.71 electrons per formula unit belong to no atom.", "The basins leave out 8% of the cell, where the density is under 0.001 electrons per bohr³ or belongs to no atom."]}, "run_times": {"this_property": ["Our DFT code, r²SCAN single point with Bader charges (8 atoms, 441 k-points): 18 s on 4 vCPUs (AMD EPYC)."]}}